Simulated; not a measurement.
{"material": "Pm-3m YbIn(110) on Fm-3m Mg₂Ge(110)", "family": "metals on semiconductors and insulators", "design": {"substrate": "Mg2Ge", "film": "YbIn", "fit": 1}, "method": "One abrupt interface between two stoichiometric slabs in vacuum, at 0 K, with the film strained to the substrate. Indices are on the axes of each space group's standard setting. Each crystal was relaxed beforehand in r²SCAN+rVV10 in VASP. The learned potential PET-MAD ranked its faces and endings, and with D3 chose the arrangement, and but for magnetic metals and some other magnets set the film's thinning and inner displacements and each slab's far face, which DFT holds as they are. r²SCAN+rVV10 in our DFT code (PAW, 480 eV, dipole correction) relaxed up to 6 Å on each side of the interface, and the same atoms of each slab alone, for up to three pairs of endings. The values are those of the pair with the highest work of separation less the cost of its two cuts, which is the potential's less what the bare slabs gain in DFT. Band edges are those of the unstrained bulk crystals in HSE06, plus any spin–orbit shift from r²SCAN in VASP, lined up by the atoms' potentials in each slab's middle, and followed to the interface along any field there.", "check_against_measurements": {"summary": "The barriers were compared with published measurements on 249 pairs, whatever face was measured and with a pair's two barriers related by its measured gap, and were 0.45 eV off for electrons and 0.53 for holes (root mean square), with the largest misses on wide gaps. Their differences between two substrates under one metal beat predicting none, though for electrons only narrowly without the gaps of over 5 eV, but those between two metals on one substrate didn't: they were 0.44 eV off against 0.38, though 70% of those measured at 0.2 eV or more had the right sign. The works were compared with those of 62 pairs, mostly from liquid drops on ceramics or glass and then raised by 28% (the median by which the solid metals' calculated surface energies exceed their liquids' measured surface tensions), and were 0.76 J/m² too high on average, most of all on nitrides, SiC and diamond, and their differences were worse than predicting none (1.04 against 0.54 J/m²). The dipole is unchecked. Where two metals' barriers were calculated to differ by 0.65 eV or more, the measured difference was typically a third of that, so a ranking of metals is the calculation's, and may not hold in real contacts. The 25 electron barriers that were calculated at 0.6 eV or less, with 1.5 eV or more for holes, were 0.5 eV too low on average. About a fifth of the library was added after this comparison: most of its magnets, ordered alloys and semimetals, every crystal of over 24 atoms, and those with Pr, Nd or a noble gas. Eleven electron barriers with those metals, seven of them Cr's, were then 0.77 eV off, or 0.43 without Cr on BN, which was 2.2 eV too low. Three more were stopped unfinished.", "properties": {"electron barrier": {"bar": "missed, with an error in a change of substrate of 0.63 eV, against a bar of 0.40 and 1.31 for predicting no change", "least_change_taken_as_resolved": "0.65 eV"}, "hole barrier": {"bar": "missed, with an error in a change of substrate of 0.80 eV, against a bar of 0.40 and 1.71 for predicting no change", "least_change_taken_as_resolved": "0.8 eV"}}, "failed": {"a barrier's change between two metals on one substrate": "an error of 0.44 eV, against a bar of 0.40 and 0.38 for predicting no change", "work of separation": "an error in a change of 1.04 J/m², against a bar of 0.45 and 0.54 for predicting no change"}}, "known_limit": "Against measurements of liquid metals on crystals with a gap, this method's works of separation did worse than predicting no change. They are those of ideal, clean faces, and can be many times the measured ones, above all on diamond, SiC and nitrides. Our DFT code often warns that a k-mesh, which is shifted off Γ, lacks the crystal's symmetry. For 107 bulk crystals with that warning, the HSE06 gaps were within 0.1 eV of VASP's. Its effect on the slabs is untested.", "warnings": ["Nothing tests how far the two crystals would react in time, or whether this interface could be grown. Other faces, endings or oxygen contents can give very different values."], "caution": "Some of these results are doubtful; see the notes after them.", "substrate": {"formula": "Mg2Ge", "space_group": "Fm-3m", "lattice_lengths_A": [6.343, 6.343, 6.343], "face": "(110)", "cells_in_the_ending": 1, "outer_planes_before_relaxing": "Mg₂Ge, Mg₂Ge at 2.2 Å", "on_the_relaxed_bare_face": "each element's outermost atom lies at a depth of 0.0 Å for Ge and 0.1 Å for Mg", "hse06_gap_eV": 0.42, "r2scan_rvv10_gap_without_spin_orbit_coupling_eV": 0.39, "spin_orbit_coupling_included": true, "bare_ionisation_energy_eV": 4.12, "bare_electron_affinity_eV": 3.7}, "film": {"formula": "YbIn", "space_group": "Pm-3m", "lattice_lengths_A": [3.741, 3.741, 3.741], "face": "(110)", "cells_in_the_ending": 1, "outer_planes_before_relaxing": "YbIn, YbIn at 2.6 Å", "on_the_relaxed_bare_face": "each element's outermost atom lies at a depth of 0.0 Å for Yb and 0.1 Å for In", "note": "The lattice lengths are the unstrained crystal's, and the bare levels the strained film's.", "bare_work_function_eV": 3.65}, "fit": "3 cells of YbIn(110) on 2 of Mg₂Ge(110), with [1-11] along [001], in 56.9 Å² and 90 atoms; the film is strained by −2.1% and −2.1% in the plane and +1.0% along its normal", "values": {"electron_barrier_eV": -0.03, "hole_barrier_eV": 0.45, "work_of_separation_J_per_m2": 1.52, "shortest_distance_across_A": 2.86, "interface_dipole_eV": -0.02}, "standard_errors": {"electron_barrier_eV": 0.2, "hole_barrier_eV": 0.2, "interface_dipole_eV": 0.2}, "definitions": {"electron_barrier_eV": "The substrate's conduction edge less the Fermi level.", "hole_barrier_eV": "The Fermi level less the substrate's valence edge.", "work_of_separation_J_per_m2": "The energy to part the interface into two relaxed slabs, with the film still strained.", "shortest_distance_across_A": "The shortest distance between an atom of the substrate and one of the film.", "interface_dipole_eV": "How far joining raises the film's levels against the substrate's, from where a common vacuum level puts them.", "standard_errors": "Rough allowances for tied endings, a field in a slab, charge in r²SCAN's bands or a semimetal's gap on the k-mesh. They aren't statistical, and leave out the method's own error."}, "search": ["the learned potential PET-MAD, with D3's dispersion, relaxed 32 placings, and has a work of separation of 1.46 J/m² for this one", "Mg₂Ge ends, before relaxing and in one cell of its face, in Mg₂Ge, Mg₂Ge at 2.2 Å", "YbIn ends, before relaxing and in one cell of its face, in YbIn, YbIn at 2.6 Å", "the potential has no spin, and was given Ca in place of Yb"], "other_endings": [], "bonding": "shortest distance across 2.86 Å (In–Ge, the film's atom first); contacts within 1.17 times their covalent radii and 0.7 Å of both atoms' shortest: In–Ge 3.5 per nm² at 2.86 Å, In–Mg 7.0 per nm² at 2.97–3.00 Å, Yb–Mg 7.0 per nm² at 3.19 Å, Yb–Ge 7.0 per nm² at 3.22–3.43 Å", "structure": {"cell_A": [[0.0, 6.342, 0.0], [-8.97, 0.0, 0.0], [0.0, 0.0, 48.0]], "symbols": "Mg Mg Ge Mg Mg Ge Mg Mg Ge Mg Mg Ge Mg Mg Ge Mg Mg Ge Mg Mg Ge Mg Mg Ge Mg Mg Ge Mg Mg Ge Mg Mg Ge Mg Mg Ge Mg Mg Ge Mg Mg Ge Mg Mg Ge Mg Mg Ge Mg Mg Ge Mg Mg Ge Mg Mg Ge Mg Mg Ge Yb In Yb In Yb In Yb In Yb In Yb In Yb In Yb In Yb In Yb In Yb In Yb In Yb In Yb In Yb In", "substrate_atoms": 60, "positions_from_the_learned_potential_A": [[-4.48, 4.63, 7.03], [-4.48, 1.71, 7.03], [-2.24, 3.17, 6.94], [-2.24, 1.61, 9.18], [-2.24, 4.73, 9.18], [-4.48, 0.0, 9.15], [-4.48, 4.76, 11.45], [-4.48, 1.59, 11.45], [-2.24, 3.17, 11.45], [-2.24, 1.59, 13.69], [-2.24, 4.76, 13.69], [-4.48, 0.0, 13.69], [-4.48, 4.76, 15.93], [-4.48, 1.59, 15.93], [-2.24, 3.17, 15.93], [-2.24, 1.59, 18.18], [-2.24, 4.76, 18.18], [-4.48, 0.0, 18.18], [-4.48, 4.76, 20.42], [-4.48, 1.59, 20.42], [-2.24, 3.17, 20.42], [-2.25, 1.58, 22.64], [-2.24, 4.76, 22.64], [-4.48, 0.0, 22.67], [-4.46, 4.8, 24.89], [-4.48, 1.62, 24.9], [-2.24, 3.17, 24.89], [-2.17, 1.64, 27.14], [-2.32, 4.69, 27.14], [-4.44, 0.13, 27.2], [-8.97, 4.63, 7.03], [-8.97, 1.71, 7.03], [-6.73, 3.17, 6.94], [-6.73, 1.61, 9.18], [-6.73, 4.73, 9.18], [-8.97, 0.0, 9.15], [0.0, 4.76, 11.45], [0.0, 1.59, 11.45], [-6.73, 3.17, 11.45], [-6.73, 1.59, 13.69], [-6.73, 4.76, 13.69], [0.0, 0.0, 13.69], [0.0, 4.76, 15.93], [0.0, 1.59, 15.93], [-6.73, 3.17, 15.93], [-6.73, 1.59, 18.18], [-6.73, 4.76, 18.18], [0.0, 0.0, 18.18], [0.0, 4.76, 20.42], [0.0, 1.59, 20.42], [-6.73, 3.17, 20.42], [-6.73, 1.58, 22.64], [-6.73, 4.76, 22.64], [-0.0, 6.34, 22.67], [-0.01, 4.72, 24.9], [-0.02, 1.54, 24.89], [-6.73, 3.17, 24.86], [-6.84, 1.57, 27.03], [-6.62, 4.76, 27.04], [-0.05, 6.2, 27.21], [-8.23, 4.22, 41.06], [-8.22, 1.05, 40.51], [-6.73, 6.33, 37.82], [-0.75, 5.27, 38.29], [-8.23, 4.21, 35.2], [-8.23, 1.04, 35.2], [-6.73, 6.34, 32.37], [-0.74, 5.26, 32.58], [-8.28, 4.29, 29.74], [-8.23, 1.17, 29.6], [-2.25, 6.33, 41.06], [-2.25, 3.16, 40.51], [-0.75, 2.1, 37.82], [-3.74, 1.04, 38.29], [-2.25, 6.33, 35.2], [-2.25, 3.16, 35.2], [-0.74, 2.09, 32.42], [-3.74, 1.08, 32.59], [-2.24, 6.34, 29.88], [-2.23, 3.17, 29.72], [-5.24, 2.1, 41.06], [-5.24, 5.28, 40.51], [-3.74, 4.21, 37.82], [-6.73, 3.15, 38.29], [-5.24, 2.1, 35.2], [-5.24, 5.27, 35.2], [-3.75, 4.24, 32.42], [-6.73, 3.17, 32.59], [-5.15, 2.05, 29.73], [-5.21, 5.17, 29.59]], "relaxed_positions_A": [[-4.48, 4.63, 7.03], [-4.48, 1.71, 7.03], [-2.24, 3.17, 6.94], [-2.24, 1.61, 9.18], [-2.24, 4.73, 9.18], [-4.48, 0.0, 9.15], [-4.48, 4.76, 11.45], [-4.48, 1.59, 11.45], [-2.24, 3.17, 11.45], [-2.24, 1.59, 13.69], [-2.24, 4.76, 13.69], [-4.48, 0.0, 13.69], [-4.48, 4.76, 15.93], [-4.48, 1.59, 15.93], [-2.24, 3.17, 15.93], [-2.24, 1.59, 18.18], [-2.24, 4.76, 18.18], [-4.48, 0.0, 18.18], [-4.48, 4.76, 20.42], [-4.48, 1.59, 20.42], [-2.24, 3.17, 20.42], [-2.25, 1.58, 22.66], [-2.24, 4.76, 22.66], [-4.48, 0.0, 22.68], [-4.47, 4.81, 24.93], [-4.49, 1.62, 24.94], [-2.24, 3.17, 24.9], [-2.18, 1.64, 27.16], [-2.3, 4.7, 27.16], [-4.45, 0.14, 27.27], [-8.97, 4.63, 7.03], [-8.97, 1.71, 7.03], [-6.73, 3.17, 6.94], [-6.73, 1.61, 9.18], [-6.73, 4.73, 9.18], [-8.97, 0.0, 9.15], [0.0, 4.76, 11.45], [0.0, 1.59, 11.45], [-6.73, 3.17, 11.45], [-6.73, 1.59, 13.69], [-6.73, 4.76, 13.69], [0.0, 0.0, 13.69], [0.0, 4.76, 15.93], [0.0, 1.59, 15.93], [-6.73, 3.17, 15.93], [-6.73, 1.59, 18.18], [-6.73, 4.76, 18.18], [0.0, 0.0, 18.18], [0.0, 4.76, 20.42], [0.0, 1.59, 20.42], [-6.73, 3.17, 20.42], [-6.73, 1.58, 22.66], [-6.73, 4.76, 22.66], [-0.0, 6.34, 22.68], [0.0, 4.72, 24.94], [-0.01, 1.53, 24.93], [-6.73, 3.17, 24.87], [-6.85, 1.61, 27.11], [-6.6, 4.73, 27.11], [-0.03, 6.2, 27.27], [-8.22, 4.22, 40.98], [-8.22, 1.05, 40.43], [-6.73, 6.33, 37.74], [-0.75, 5.27, 38.21], [-8.22, 4.22, 35.12], [-8.22, 1.05, 35.12], [-6.73, 6.34, 32.37], [-0.73, 5.29, 32.53], [-8.3, 4.29, 29.77], [-8.22, 1.15, 29.7], [-2.24, 6.34, 40.98], [-2.24, 3.17, 40.43], [-0.75, 2.11, 37.74], [-3.74, 1.05, 38.21], [-2.24, 6.33, 35.12], [-2.24, 3.16, 35.12], [-0.74, 2.12, 32.41], [-3.75, 1.05, 32.53], [-2.24, 6.34, 29.89], [-2.24, 3.17, 29.73], [-5.23, 2.11, 40.98], [-5.23, 5.28, 40.43], [-3.74, 4.22, 37.74], [-6.73, 3.16, 38.21], [-5.23, 2.11, 35.12], [-5.23, 5.28, 35.12], [-3.74, 4.22, 32.41], [-6.72, 3.17, 32.5], [-5.15, 2.05, 29.77], [-5.23, 5.19, 29.7]], "largest_force_eV_per_A": 0.012}, "notes_on_the_results": {"warnings": ["The Fermi level has reached r²SCAN's own conduction band, whose carriers hold it back, so the barriers are less sure. The edges are read just behind the relaxed atoms.", "A negative barrier's size isn't reliable, since the edges were corrected after the charge had settled, and the k-mesh misses the band's extremum. It means that there is little or no barrier, and that the other is about the gap.", "In the joined cell, through much of the slab of YbIn, some distances between neighbours have changed by about 0.4 Å beyond any strain, so it may no longer have the structure that is named."]}, "run_times": ["structure search with the learned potential PET-MAD and D3 (90 atoms): 124 s on 16 vCPUs (Intel Xeon).", "r²SCAN+rVV10 potentials and edges of a bulk crystal in our DFT code (3 atoms): 4 s on 16 vCPUs (AMD EPYC).", "HSE06 band edges of a bulk crystal in our DFT code (3 atoms): 9 s on 16 vCPUs (AMD EPYC).", "r²SCAN+rVV10 relaxation of a slab in our DFT code, 2 runs (30 to 90 atoms): 411 to 1,859 s each on 16 vCPUs (Intel Xeon).", "r²SCAN+rVV10 single point of a slab in our DFT code, 2 runs (30 to 90 atoms): 236 to 2,362 s each on 16 vCPUs (Intel Xeon).", "r²SCAN+rVV10 relaxation of a slab in our DFT code (60 atoms): 67 s on 16 vCPUs (AMD EPYC).", "r²SCAN+rVV10 single point of a slab in our DFT code (60 atoms): 107 s on 16 vCPUs (Intel Xeon)."]}